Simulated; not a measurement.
{"formula": "Ra2TeSe2", "space_group": "I4/mmm", "property": "effective masses", "method": {"name": "r²SCAN+rVV10 without spin–orbit coupling or phonons, as the bare bands' conductivity masses, averaged over each edge's carriers at 300 K", "program": "The DFT code and BoltzTraP2 26.3.1", "known_error": "In our tests against HSE06 with spin–orbit coupling, r²SCAN's mean masses were 8% off for the electrons of 12 semiconductors and 13% off for the holes of nine, which were mostly too light."}, "notes": ["A carrier's mass is the harmonic mean over directions.", "The distance to the next band is the least at one k-point, among the states within 0.1 eV of the edge.", "Spin–orbit coupling on its heavy atoms can change the masses markedly.", "Coordinates of k are in the reciprocal axes of the conventional cell.", "The remaining notes are on the crystal's structure and ground state.", "Nearly all the compounds of Ra from which the hull is built are copies of like elements' compounds, so a missing competing phase is likelier than usual.", "The gap in r²SCAN+rVV10 is typically 20 to 30% too narrow, by our tests.", "With spin–orbit coupling a gap in r²SCAN+rVV10 is usually too narrow, so it needn't be nearer the real one than the gap without."], "caution": "Some of these results are doubtful; see the notes after them.", "values": {"electron_mass_mₑ": 0.56, "electron_masses_by_direction_mₑ": {"in the ab plane": 1.1, "along c": 0.29}, "electron_density_of_states_mass_mₑ": 0.65, "effective_density_of_conduction_states_at_300_K_per_cm3": 1.3e+19, "conduction_bottom_at": "zone-boundary point k = (0, 0, 1)", "distance_to_the_next_conduction_band_eV": 0.2, "hole_mass_mₑ": 0.84, "hole_masses_by_direction_mₑ": {"in the ab plane": 0.68, "along c": 1.6}, "hole_density_of_states_mass_mₑ": 3.4, "effective_density_of_valence_states_at_300_K_per_cm3": 1.6e+20, "valence_top_at": "near k = (0.4, 0, 0)", "distance_to_the_next_valence_band_eV": 0.0}, "structure": {"cell": {"a": 4.655, "c": 16.801}, "sites": [["Ra", "4e", 0, 0, 0.3683], ["Te", "2a", 0, 0, 0], ["Se", "4e", 0, 0, 0.1701]], "relaxed_in": "r²SCAN+rVV10", "starting_structure": "a guess, made by putting other elements into another crystal's structure, with its cell estimated from like compounds, by learned potentials and a fit to DFT's volumes"}, "ground_state": {"method": "r²SCAN+rVV10", "program": "dft", "energy_above_hull_meV_per_atom": 3, "magnetic_order": "none"}, "notes_on_the_results": {"notes": ["With spin–orbit coupling the valence top is at Γ, so the holes' masses may differ from these."]}, "run_times": {"this_property": ["r²SCAN+rVV10 single point with band energies, 2 runs (5 atoms, 75 k-points): 11 s (bands at 48 k-points) and 30 s (bands at 93 k-points) on 4 vCPUs.", "r²SCAN+rVV10 single point with band energies, 4 runs (5 atoms, 75 k-points): from 11 s (bands at 220 k-points) to 20 s (bands at 320 k-points) on 16 vCPUs (Intel Xeon), summing to 61 s.", "BoltzTraP2, band interpolation and Boltzmann transport (5 atoms, 4 bands, 574 irreducible k-points): 14 s on 4 vCPUs (AMD EPYC).", "Together these used 20 vCPU-minutes."]}}